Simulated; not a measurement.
{"series": "Core-level shifts of the host's atoms around a guest on a site of Ge next to As on a site of Ge in germanium", "what_changes": "the guest and the charge, and with them at times the shape or the kind of site", "about": "These values are gathered from the members' own records, and the series may have further members that aren't given here. A pair of members is compared in the methods that have both. The methods disagree on it if two put it in opposite orders, each by more than any stated margin, and it's otherwise too close to tell if one is within that margin. Signs are counted likewise. A percentage is null where the mean size is within the margin. Agreement between methods doesn't show that they're right.", "quantities": [{"quantity": "the Ge 2p shift of the defect's own Ge, or else of the one whose bonds it changes most, or if our count of bonds finds none, of the one within 5.5 Å that has the largest initial-state shift, against its own site in the perfect crystal (or, if it's on none, the mean of the sites), in eV", "methods_and_checks": ["Each is a ΔSCF shift in VASP, with a whole core hole, on r²SCAN's structure in a cell of 216 sites, and is positive for a higher binding energy. A small v is a vacancy. This method missed its lab check: r²SCAN's shifts of hosts' atoms were a mean 56% off those measured for the same bonds at surfaces, at interfaces and in films, mostly too large at charged defects and too small at neutral ones, and its shifts of guests were 89% off. That of Si–H in silicon had the wrong sign, and no metal's line was checked. With one k-point, atoms that should be alike beside a deep defect in silicon can differ in their places and shifts, and the most shifted of them is the one given. This host's narrow gap probably gives it the same error."], "members": [{"member": "Al_Ge–As_Ge(0)", "note": "The Ge is on or near a site of its own, 2.4 Å from the nearest part of the defect, and has 1 Al at 2.44 Å and 3 Ge at 2.44 to 2.45 Å.", "r²SCAN": -0.38, "HSE06": -0.39, "PBEsol": -0.34}, {"member": "As_Ge–As_Ge(0)", "note": "The Ge is on or near a site of its own, 2.5 Å from the nearest part of the defect, and has 3 Ge at 2.44 to 2.46 Å and 1 As at 2.47 Å.", "r²SCAN": 0.13, "HSE06": 0.14, "PBEsol": 0.11}], "agreement": {"margin": 0.1, "all methods": {"on_each_member's_sign": {"agree": 2, "disagree": 0}, "on_each_pair's_order": {"agree": 1, "disagree": 0}}, "HSE06 against r²SCAN": {"on_each_member's_sign": {"agree": 2, "disagree": 0}, "on_each_pair's_order": {"agree": 1, "disagree": 0}, "mean_difference": 0.0, "mean_absolute_difference_as_percent_of_the_mean_size": 3.9, "mean_absolute_difference_in_changes_between_members_as_percent_of_their_mean_size": 3.9}, "PBEsol against r²SCAN": {"on_each_member's_sign": {"agree": 2, "disagree": 0}, "on_each_pair's_order": {"agree": 1, "disagree": 0}, "mean_difference": 0.01, "mean_absolute_difference_as_percent_of_the_mean_size": 11.8, "mean_absolute_difference_in_changes_between_members_as_percent_of_their_mean_size": 11.8}}}]}